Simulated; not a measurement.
{"property": "local vibrational modes of a defect", "host": "4H-SiC", "formula": "SiC", "defect": "O on a site of C paired with an interstitial O", "symbol": "O_C–O_i", "charge": "+2", "space_group_of_the_host": "P6_3mc", "series": ["Local modes of O on a site of C paired with another defect, in 4H-SiC", "Local modes of O_C–O_i in 4H-SiC, by charge", "Local modes of O_C–O_i(+2) across hosts"], "method": "Every value is calculated by DFT, and not measured, in the plane-wave PAW program VASP 6.6.1, and is in the meta-GGA r²SCAN unless it's under another method's name. The cell has 96 sites, on the lattice of r²SCAN in our DFT code, with one mean-value k-point, a cutoff of 500 eV and the PAW files C_GW_new, O_GW_new and Si. Its charge has a uniform background, and its forces no correction for that. Each run began with a rough one in PBEsol, from neutral atoms, whose mismatch in charge can set off a BRMIX warning there. The form and spin that it starts from were the lowest at this charge in HSE06, in a search of many sites, shapes and spins in our DFT code, on an earlier build, in which this charge is stable for some Fermi levels. That leaves out states whose carrier spreads into the host's bands. Such a search misses a lower form in about 4% of cases. r²SCAN relaxed that start, and moved each light atom (O#2 and O#1) by ±0.02 Å along three axes. The other force constants began as the perfect supercell's in r²SCAN, with guessed springs for new bonds. Those that a local mode needs were then calculated, by further moves along it, until at least 95% of it lay along calculated moves. That analysis is by our own code. To compare methods, the screened hybrid HSE06 and the GGAs PBEsol and RPBE were each set to relax the defect in that cell, and to move it there along the highest of those modes, up to three (only the highest of a degenerate set), allowing for a small change in their shape. All keep that one lattice. Each method's own would change its values. There is no dispersion term, spin–orbit coupling, temperature or zero-point expansion of the lattice.", "lab_check": "For modes of heavier atoms, r²SCAN passed a check against 45 measured lines in semiconductors, with none in an oxide. It found no mode for one. Its harmonic values of the rest were 2.0% off on average and 9% at worst, and its changes between defects in one host were 8% off, with the right sign in 269 of the 270 that were over 3%. HSE06 was about 2% off, and PBEsol and RPBE 3 to 4% too low. Over both H and heavier atoms, 45 isotope shifts were 4.6% off. Most of the measured lines were read in abstracts, reviews and tables, and no mode in a gap of the host's bands was among them.", "known_error": "In 95 defects in oxides, nitrides and other crystals with wide gaps, a cell of about twice this size changed local modes by 0.5% on average and 2.6% at most, but for one that relaxed otherwise. A 2×2×2 k-mesh changed those of about 120 defects by 0.2% on average and 3% at most. Harder PAW files at 950 eV changed 115 defects' modes by 0.5% on average and 7% at most. Moving every atom changed three defects' by at most 0.2%. A mode near a band's edge can count as local in one cell and not in another, and one can be missed if it's weakly localised, above all in a gap, or if it lies mostly on a displaced neighbour. Under 1,000 cm⁻¹ HSE06's values, which come from its forces, are now and then rough. ", "definitions": "A local mode here lies outside the perfect crystal's phonon bands (over 1% above their top, or in a gap and 2.5% clear of them), and has at least 30% of its kinetic energy on the light atoms and their neighbours. The defect's other atoms may have modes of their own, which are given apart, and only where they were calculated and lie over 2% above the bands. The point group is that of the atoms within about 3 Å of the defect, to 0.05 Å. Modes that it makes degenerate are given as one, at their mean, since the cell's shape and its k-points can split them, and can lower the point group too. Wavenumbers are harmonic unless they're called anharmonic, and are for each element's commonest isotope. Whether a mode shows in infrared absorption or Raman scattering isn't calculated. A light atom's force constants and own wavenumbers are with every other atom held, along its three principal axes, and aren't lines of a spectrum. Its quartiles are those of the wavenumbers among which its kinetic energy along that axis is shared once all atoms move. Inside the host's bands these are rough, since they rest mostly on the perfect crystal's force constants, and are no sharp lines. A small v is a vacancy.", "notes": ["In the search this charge was not stable in r²SCAN, so it may not occur in equilibrium."], "structure_in_r²SCAN": {"shape": "One O lies 0.54 Å from a 4-fold site of C, with 3 Si at 1.80 to 1.83 Å and 1 O at 2.23 Å. One O lies between the sites, with 1 C at 1.46 Å and 1 Si at 1.60 Å. Those two atoms are 2.23 Å apart. Of the host's other atoms, these have drawn apart: Si–C from 1.89 to 2.66 Å.", "point_group": "Cs", "atoms_Å": {"O#1": "0.000 0.000 0.000", "O#2": "0.006 -1.657 -1.496", "C#3": "0.001 -2.654 -2.558", "Si#4": "0.001 -0.094 -1.831", "Si#5": "1.613 0.495 0.639", "Si#6": "-1.613 0.496 0.640"}, "largest_force_left_eV/Å": 0.007}, "electrons_in_r²SCAN": {"net_spin_μB": 0, "least_gap_within_one_spin_at_the_k_point_eV": 2.65, "energies_of_other_net_spins_above_it_unrelaxed_eV": {"2 μB": 2.62}}, "top_of_the_host's_phonon_bands_in_r²SCAN": "956 cm⁻¹, from the force constants of a perfect cell of 160 sites. Those lack the long-range field of the longest longitudinal optical waves, which may lie higher, or in a gap. Without that field a gap among the optical bands can also close, and a mode in it then isn't listed.", "local_modes": [{"r²SCAN_wavenumber_cm⁻¹": 1153, "degeneracy": 1, "lies": "21% above the host's phonon bands", "motion": "O#2 moves to and fro between C#3 and Si#4, lengthening one distance as it shortens the other: an asymmetric stretch.", "shares_of_its_kinetic_energy": {"O#2": 0.7, "C#3": 0.15, "Si#4": 0.12}, "moves_for_a_longest_of_1": {"O#1": "0.00 -0.08 -0.10", "O#2": "0.00 0.98 0.18", "C#3": "0.00 -0.40 -0.37", "Si#4": "0.00 -0.30 0.09"}, "changes_of_bonds_with_those_moves": {"O#2–C#3": 1.35, "O#2–Si#4": -1.24, "O#1–Si#4": -0.18, "O#1–O#2": -0.98}, "direction_of_O#2's_move": "80° from the c axis", "isotopes_in_r²SCAN": [{"change": "¹⁸O in place of ¹⁶O at O#2 and O#1", "wavenumber_cm⁻¹": 1108, "shift_cm⁻¹": -45.8}], "by_method_cm⁻¹": {"r²SCAN": 1153, "HSE06": 1186, "PBEsol": 1136, "RPBE": 1128}, "methods'_range_as_%_of_their_mean": 5.1}, {"r²SCAN_wavenumber_cm⁻¹": 651, "degeneracy": 1, "lies": "in the gap between the host's phonon bands, from 627 to 740 cm⁻¹", "shares_of_its_kinetic_energy": {"O#1": 0.52, "C#3": 0.07, "Si#6": 0.05, "Si#5": 0.05, "O#2": 0.04}, "moves_for_a_longest_of_1": {"O#1": "0.00 0.63 0.78", "O#2": "0.00 -0.06 -0.28", "C#3": "0.00 -0.32 -0.28", "Si#4": "0.00 -0.15 0.00", "Si#5": "-0.12 -0.13 -0.16", "Si#6": "0.11 -0.13 -0.16"}, "changes_of_bonds_with_those_moves": {"O#2–C#3": 0.18, "O#2–Si#4": -0.15, "O#1–Si#5": -0.65, "O#1–Si#6": -0.64, "O#1–Si#4": 0.82, "O#1–O#2": 1.22}, "direction_of_O#1's_move": "39° from the c axis", "isotopes_in_r²SCAN": [{"change": "¹⁸O in place of ¹⁶O at O#2 and O#1", "no_value": "It then mixes with other modes, or no longer counts as local."}], "by_method_cm⁻¹": {"r²SCAN": 651, "HSE06": 655, "PBEsol": 637, "RPBE": 637}, "methods'_range_as_%_of_their_mean": 2.9}], "light_atoms_in_r²SCAN": [{"atom": "O#2", "neighbours_Å": {"C#3": 1.456, "Si#4": 1.598}, "angle_between_them_°": 121, "principal_axes": [{"axis": "0.00 0.99 0.13", "force_constant_eV/Å²": 58.9, "own_wavenumber_cm⁻¹": 1000, "quartiles_cm⁻¹": [620, 1150, 1150]}, {"axis": "-0.01 0.13 -0.99", "force_constant_eV/Å²": 17.1, "own_wavenumber_cm⁻¹": 540, "quartiles_cm⁻¹": [210, 390, 740]}, {"axis": "1.00 0.00 -0.01", "force_constant_eV/Å²": 4.83, "own_wavenumber_cm⁻¹": 287, "quartiles_cm⁻¹": [220, 220, 340]}]}, {"atom": "O#1", "neighbours_Å": {"Si#5": 1.804, "Si#6": 1.804, "Si#4": 1.833, "O#2": 2.233}, "principal_axes": [{"axis": "-0.01 -0.57 -0.82", "force_constant_eV/Å²": 22.0, "own_wavenumber_cm⁻¹": 611, "quartiles_cm⁻¹": [520, 650, 650]}, {"axis": "-1.00 0.00 0.01", "force_constant_eV/Å²": 19.1, "own_wavenumber_cm⁻¹": 570, "quartiles_cm⁻¹": [570, 580, 600]}, {"axis": "0.00 -0.82 0.57", "force_constant_eV/Å²": 8.4, "own_wavenumber_cm⁻¹": 378, "quartiles_cm⁻¹": [270, 340, 440]}]}], "bonds_by_method_Å": {"O#2–C#3": {"r²SCAN": 1.456, "HSE06": 1.44, "PBEsol": 1.446, "RPBE": 1.458}, "mean from O#1 to Si#5, Si#6 and Si#4": {"r²SCAN": 1.814, "HSE06": 1.811, "PBEsol": 1.824, "RPBE": 1.83}}, "host_crystal": {"primitive_cell_Å": ["3.0779 0.0000 0.0000", "-1.5390 2.6655 0.0000", "0.0000 0.0000 10.0772"], "supercell_matrices": {"96 sites": [[4, 2, 0], [-2, 2, 0], [1, 2, 1]]}}, "run_times": ["r²SCAN relaxation, force constants and local modes, in VASP, in the small cell (97 atoms): 2,547 s on 16 vCPUs (AMD EPYC).", "HSE06 relaxation and displacements, in VASP, in the small cell (97 atoms): 1,086 s on 32 vCPUs (AMD EPYC).", "PBEsol relaxation and displacements, in VASP, in the small cell (97 atoms): 472 s on 16 vCPUs (AMD EPYC).", "RPBE relaxation and displacements, in VASP, in the small cell (97 atoms): 292 s on 16 vCPUs (AMD EPYC).", "r²SCAN single point at another spin, in VASP, in the small cell (97 atoms): 146 s on 16 vCPUs (AMD EPYC)."]}